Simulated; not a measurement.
{"film": "amorphous In–Ga–Zn oxide (In:Ga:Zn = 10:1:1)", "defect": "one added F", "series": "Added F atoms in amorphous In–Ga–Zn oxide (In:Ga:Zn = 10:1:1), from site to site", "method": "Plane-wave PAW DFT in our DFT code, at the one k-point (¼, ¼, ¼) and at the film's own fixed lattice. r²SCAN found the structures, with the middle of a smooth cutoff at 330 eV in the searches and then at 540 eV. HSE06, DD-PBE0 and HISS are single points at those structures, at 510 eV. DD-PBE0 has 1/ε∞ = 0.25 of exact exchange, by the film's calculated ε∞, and HISS is a double range-separated hybrid. An even number of electrons was relaxed without spin, and then tested for a lower magnetic state in r²SCAN, but not in the hybrids. \"HSE06, relaxed\" is no single point, but has each structure converged again in HSE06. At each charge DFT relaxed starting structures about the site. Where a first round of those gave a form of the wanted sort, with an even number of electrons, a learned potential proposed more. The lowest form of that sort was taken, which needn't be the lowest in the cell. Where hops were searched, it then settled, step by step, into any lower minimum that it reaches with its charge kept, either over less than 0.2 eV or, if that minimum is no hop away, by a way no higher than its lowest hop. The film wasn't annealed about it. Only the ion F⁻ was searched, between the film's atoms or in the place of an O that it pushes out. The first starts lay within about 3.5 Å of the chosen O, and were followed wherever they relaxed to. A hop moves the defect by over 1.5 Å, or changes which anions are bonded to each other. It keeps its charge all the way, and in r²SCAN has a barrier back of at least 0.15 eV. Ways on which the charge leaves for a band weren't aimed at, and don't count. A move of under 2.5 Å counts only if the ion both loses a metal and gains one. Changing places with an O was hardly searched. A hop may only cross the void that it's in, and leaving that can take several times as much, so the lowest doesn't show how mobile it is. A hop's barrier is r²SCAN's highest saddle over the start, with no zero-point energy or correction for images. Where it has several, those within 0.1 eV of that one were tested too, and some lower ones, as where its prefactor is large. Its rate adds the waiting time over any of them that lengthens the wait by a quarter or more in some method. An untested one may still be the slowest. A rate is along that one way, and counts no time in any minimum but the start. A hop's end may fall further. A single hop may be undone, so these aren't the activation energies of diffusion. Climbing-image nudged elastic bands (NEBs) ran towards the likeliest neighbouring minima. A saddle was sought at each hump, and any that converged was relaxed down both sides, until saddles, or NEBs with no hump, joined the two ends, or a few rounds had run. The lowest hops found are given, with each sort of end in turn. Rates are from harmonic transition-state theory with quantum modes and no thermal expansion, times Skodje and Truhlar's tunnelling factor for a parabolic barrier. A prefactor is one saddle's rate divided by exp(−barrier/kT), so it includes the zero-point energy, which the barrier leaves out. Every method's rate has r²SCAN's prefactor, in which any other mode within 15 cm⁻¹ of zero counts as 15. The modes are the whole cell's, at the lower cutoff. Structures and charges are r²SCAN's. A way that was still unjoined after a few rounds of NEBs was dropped, unless those put it under every joined hop, in which case more were run. In, Ga and Zn count as bonded to O, F or N within 2.65, 2.35 and 2.5 Å, and to Cl within 0.35 more. Two anions are bonded within 2.1 Å, or 2.3 with Cl. A metal's count of O leaves out an added O₂. Its bond to O is broken or made if it passes that length by 0.15 Å on both sides.", "film's_making": "The film is modelled by 7 cubic, periodic and stoichiometric cells of 177 atoms, with no surface and no hydrogen of their own. A learned potential cooled each from a melt, at 30 K/ps from 1,900 to 700 K, at no pressure. Most compositions were cooled more slowly, but those like this one then tend to crystallise. 1 more of this film's cells was dropped for beginning to crystallise. r²SCAN relaxed the cells to zero pressure, though a cube keeps a shear stress of about 1 GPa, and aged them: it put a vacancy (neutral, and +2) or a proton at each O, or a hydride beside each metal atom, relaxed, undid that and relaxed again, and kept any form that was over 0.04 eV lower with no O–O or metal–metal bond. A wider search can still find lower ones. A sputtered or ALD film isn't made so, and its structure may differ.", "known_errors": "At 14 sites of seven such defects in two compositions, r²SCAN's search was repeated with about twice the starts and paths. Two, of F and Cl in an O's place, found lower starts and hadn't ended. Of the others' 14 lowest barriers, eight stayed within 0.05 eV, and six fell, by 3 to 23%, so a lower hop is often missed. Converged again in cells four times as large, in r²SCAN at the lower cutoff, 13 barriers moved by 0.06 eV (root mean square; 4% of their mean), and one of them by about 20%. Another, which moves 26 atoms, didn't converge there. At the same structures, 94 r²SCAN barriers, none of them O₂'s, differed in VASP by 0.05 eV (root mean square; 4% of their mean), and the oxide ion's by 9%. Against the RPA at the same structures, 131 barriers of F, Cl, N₂ and the oxide ion differed by 8% in r²SCAN, 4% in HSE06, 5% in DD-PBE0 and 14% in HISS (root mean squares, over their mean of 1.3 eV). These defects' prefactors weren't tested, and nor was the harmonic approximation.", "lab_check": "We know of no measured barrier or rate that is surely this defect's, so these values are unchecked.", "cell": {"atoms": "In60 Ga6 Zn6 O105", "side_Å": 13.31, "film's_density_g/cm³": 6.57}, "site": "cell 2, site 94, an O that was chosen at random, apart from its cell's others", "charges": [{"charge": "−1", "start": {"it_is": "a fluoride ion", "its_anions": [{"atom": "F", "its_metals_(and_how_many_O_each_has)": "In at 2.16 Å (4 O), In at 2.23 Å (5 O), In at 2.34 Å (5 O)", "Bader_charge_e": -0.8}]}, "search": "21 relaxations at neighbouring places, 31 NEBs and 9 saddles, some of which may be the same", "hops": [{"hop": "F moves to another place", "its_move_Å": 2.1, "its_metals": {"kept": "In", "lost": "In2", "gained": "In2Ga"}, "saddles_on_the_way": 2, "at_the_highest": "a rearrangement on the way", "film's_change": {"furthest_move": "O by 2.93 Å", "move_over_0.5_Å": "4 O and 1 F", "bonds_broken": "5 In–O and 1 Ga–O", "bonds_made": "5 In–O"}, "saddle": {"its_unstable_mode_moves_most": "O", "its_anions": [{"atom": "F", "its_metals_(and_how_many_O_each_has)": "In at 2.24 Å (5 O), In at 2.28 Å (5 O), In at 2.47 Å (6 O), In at 2.60 Å (6 O)", "Bader_charge_e": -0.81}], "moving_O's_metals": "In at 2.11 Å (5 O), In at 2.20 Å (6 O), In at 2.22 Å (6 O)", "atoms_within_3.5_Å_of_the_moving_O_xyz": "O 0.00 0.00 0.00; In -2.03 -0.04 0.59; In 0.53 -2.01 0.72; In 0.06 1.90 -1.15; F -0.62 -0.51 2.32; O -1.87 0.92 -1.54; O 1.93 1.02 -1.59; O 0.04 -2.29 -1.49; In 1.90 -1.05 -1.84; In -0.13 1.67 2.35; O -0.71 2.81 0.62; O -1.66 -2.28 0.95; In -1.28 -0.88 -2.54; O 1.97 1.54 2.02; O 2.57 -2.02 -0.16; In 2.88 1.97 0.06", "imaginary_wavenumber_cm⁻¹": 79}, "end": {"it_is": "a fluoride ion", "its_anions": [{"atom": "F", "its_metals_(and_how_many_O_each_has)": "Ga at 1.98 Å (4 O), In at 2.42 Å (6 O), In at 2.47 Å (6 O), In at 2.55 Å (6 O)", "Bader_charge_e": -0.83}]}, "end_over_the_start_eV": {"r²SCAN": 1.88, "HSE06": 2.01, "DD-PBE0": 2.01, "HISS": 2.22, "HSE06, relaxed": 2.0}, "barrier_eV": {"r²SCAN": 2.2, "HSE06": 2.23, "DD-PBE0": 2.23, "HISS": 2.34, "HSE06, relaxed": 2.23}, "barrier's_range_across_methods": {"eV": 0.14, "percent_of_their_mean": 6}, "zero-point_change_eV": -0.01, "other_saddles_that_slow_it": [{"over_r²SCAN's_highest_eV": {"r²SCAN": -0.04, "HSE06": -0.19, "DD-PBE0": -0.18, "HISS": -0.36}, "imaginary_wavenumber_cm⁻¹": 33, "zero-point_change_eV": 0.04, "prefactor_THz": {"100 °C": 0.65, "250 °C": 0.81, "400 °C": 0.89}}], "rates": {"100 °C": {"prefactor_THz": 9.0, "log10_of_the_rate_per_second": {"r²SCAN": -17.4, "HSE06": -17.2, "DD-PBE0": -17.2, "HISS": -18.7, "HSE06, relaxed": -17.2}, "range_in_decades": 1.5}, "250 °C": {"prefactor_THz": 9.1, "log10_of_the_rate_per_second": {"r²SCAN": -8.9, "HSE06": -8.6, "DD-PBE0": -8.6, "HISS": -9.6, "HSE06, relaxed": -8.6}, "range_in_decades": 1.0}, "400 °C": {"prefactor_THz": 9.2, "log10_of_the_rate_per_second": {"r²SCAN": -4.3, "HSE06": -3.9, "DD-PBE0": -3.9, "HISS": -4.6, "HSE06, relaxed": -3.9}, "range_in_decades": 0.7}}, "notes": ["Its rates count the other saddle given too, while the barrier and the prefactor beside them are those of r²SCAN's highest alone. A height over it is from single points at both saddles, as the search left them, with spin tested only at a narrow gap. Relaxed HSE06 takes HSE06's."]}, {"hop": "F moves to another place", "its_move_Å": 4.6, "its_metals": {"kept": "none", "lost": "In3", "gained": "In2Zn"}, "saddles_on_the_way": 1, "film's_change": {"furthest_move": "F by 4.60 Å", "move_over_0.5_Å": "1 F and 3 O", "bonds_broken": "2 In–O and 1 Zn–O", "bonds_made": "1 In–O"}, "saddle": {"its_unstable_mode_moves_most": "F", "its_anions": [{"atom": "F", "its_metals_(and_how_many_O_each_has)": "In at 2.04 Å (4 O), In at 2.41 Å (5 O), In at 2.50 Å (6 O)", "Bader_charge_e": -0.78}], "atoms_within_3.5_Å_of_the_moving_F_xyz": "F 0.00 0.00 0.00; In 0.45 0.29 1.97; O 0.50 -1.86 -1.40; In -1.53 -1.83 -0.29; O -1.00 1.11 -1.94; O -0.83 -1.53 1.74; O -0.49 2.14 1.13; In 0.41 2.30 -0.90; O 2.21 1.03 -0.94; Zn 2.50 -0.82 -1.32; In -0.33 -0.64 -2.89; O 2.23 1.43 2.12", "imaginary_wavenumber_cm⁻¹": 86}, "end": {"it_is": "a fluoride ion", "its_anions": [{"atom": "F", "its_metals_(and_how_many_O_each_has)": "In at 2.03 Å (4 O), Zn at 2.11 Å (4 O), In at 2.62 Å (6 O)", "Bader_charge_e": -0.79}]}, "end_over_the_start_eV": {"r²SCAN": 1.04, "HSE06": 0.97, "DD-PBE0": 0.97, "HISS": 0.93}, "barrier_eV": {"r²SCAN": 2.48, "HSE06": 2.43, "DD-PBE0": 2.44, "HISS": 2.47, "HSE06, relaxed": 2.43}, "barrier's_range_across_methods": {"eV": 0.05, "percent_of_their_mean": 2}, "zero-point_change_eV": 0.01, "rates": {"100 °C": {"prefactor_THz": 13.0, "log10_of_the_rate_per_second": {"r²SCAN": -20.3, "HSE06": -19.7, "DD-PBE0": -19.8, "HISS": -20.2, "HSE06, relaxed": -19.8}, "range_in_decades": 0.6}, "250 °C": {"prefactor_THz": 14.0, "log10_of_the_rate_per_second": {"r²SCAN": -10.7, "HSE06": -10.2, "DD-PBE0": -10.3, "HISS": -10.6, "HSE06, relaxed": -10.3}, "range_in_decades": 0.4}, "400 °C": {"prefactor_THz": 15.0, "log10_of_the_rate_per_second": {"r²SCAN": -5.4, "HSE06": -5.0, "DD-PBE0": -5.1, "HISS": -5.3, "HSE06, relaxed": -5.0}, "range_in_decades": 0.3}}, "notes": ["At the end, relaxing in HSE06 led to another structure, with a move of 0.6 Å, so that has no value."]}], "barriers_of_the_other_hops_that_were_found,_in_r²SCAN_at_the_lower_cutoff_eV": [2.49]}], "note_on_the_runs": "A run of rough relaxations has up to four, with the time of all and the steps of the longest.", "run_times": ["rough r²SCAN relaxations of a search, in our DFT code, 6 runs (178 atoms): 279 to 1,485 s each on 4 vCPUs (AMD EPYC, Intel Xeon).", "rough r²SCAN bands, with their saddles and descents, in our DFT code, 31 runs (178 atoms): 195 to 6,911 s each on 4 vCPUs (AMD EPYC, Intel Xeon).", "r²SCAN saddle search and single point, in our DFT code, 2 runs (178 atoms): 368 to 385 s each on 8 vCPUs (Intel Xeon).", "single points in HSE06, DD-PBE0, HISS, with the search for lower states, in our DFT code, 4 runs (178 atoms): 44 to 69 s each on one H100.", "HSE06 saddle search and single point, in our DFT code, 2 runs (178 atoms): 36 to 38 s each on one H100.", "r²SCAN relaxation and single point, in our DFT code, 2 runs (178 atoms): 300 to 302 s each on 8 vCPUs (Intel Xeon).", "HSE06 relaxation and single point, in our DFT code, 2 runs (178 atoms): 26 to 32 s each on one H100.", "the whole cell's rough r²SCAN force constants, by finite differences, in our DFT code, 4 runs (178 atoms): 234 to 263 s each on one H100.", "single points in r²SCAN, HSE06, DD-PBE0, HISS, with the search for lower states, in our DFT code, 2 runs (178 atoms): 63 to 82 s each on one H100."]}